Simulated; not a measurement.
{"formula": "FrSb2", "space_group": "C2/m", "property": "relaxed structure and formation energy", "method": {"name": "r²SCAN+rVV10", "program": "dft", "known_error": "On compounds with a large volume per atom in our tests, it missed measured formation enthalpies by 0.06 eV per atom and volumes by 1.7% on average."}, "notes": ["A learned potential took the relaxation's first steps, and DFT finished it. No distortion of lower symmetry was looked for, except any that an order of spins or orbitals brings, so the crystal may be unstable against one.", "The values with spin–orbit coupling rest on a further run, with no atom moved. All the others leave it out.", "The hull is built from a list of measured and predicted phases of these elements, in the same method. Most of those were relaxed by a learned potential and then loosely by DFT, which in a few left the potential's cell as it was.", "A label such as Sb1 counts that element's sites, in the structure's order.", "Our list of phases has no other structure of this formula, so none was compared.", "Nearly all the compounds of Fr from which the hull is built are copies of like elements' compounds, so a missing competing phase is likelier than usual.", "Francium has no stable isotope, so this crystal is radioactive.", "Without spin–orbit coupling, a narrow gap in r²SCAN+rVV10 of a compound of Sb, Te, Hg or Tl can be too wide as well as too narrow."], "values": {"formation_energy_eV_per_atom": -0.41, "energy_above_hull_meV_per_atom": 0, "band_gap_eV": 0.71, "gap_is_direct": false, "least_direct_gap_eV": 0.95, "density_g_per_cm3": 5.81, "volume_Å3_per_atom": 44.42, "magnetic_order": "none", "formation_energy_with_spin_orbit_eV_per_atom": -0.415, "band_gap_with_spin_orbit_eV": 0.67, "least_direct_gap_with_spin_orbit_eV": 0.92, "dimensions_of_bonding": 3, "is_polar": false, "nearest_neighbours_Å": {"Sb–Sb": 2.84, "Fr–Sb": 4.0}, "neighbours": {"Fr": "8 Sb at 4.00 to 4.12 Å and 2 Fr at 4.20 Å [1 more Sb at 4.57 Å]", "Sb1": "3 Sb (2 at 2.84 and 1 at 2.86 Å) and 3 Fr (1 at 4.06 and 2 at 4.12 Å) [1 more Fr at 4.57 Å]", "Sb2": "2 Sb at 2.84 Å (95° apart) and 5 Fr (4 at 4.00 and 1 at 4.04 Å)"}, "lowest_mixture_of_other_formulas": [{"formula": "Fr5Sb8", "space_group": "P2_1/c", "share_of_atoms": 0.867, "formation_energy_eV_per_atom": -0.454, "structure_is_by_analogy": true}, {"formula": "Sb", "share_of_atoms": 0.133}], "energy_above_that_mixture_meV_per_atom": -16}, "structure": {"cell": {"a": 14.881, "b": 4.197, "c": 8.876, "beta": 105.97}, "sites": [["Fr", "4i", 0.1656, 0, 0.2016], ["Sb", "4i", 0.0909, 0, 0.609], ["Sb", "4i", 0.4357, 0, 0.1927]], "relaxed_in": "r²SCAN+rVV10", "before_relaxation": {"source": "a guess, made by putting other elements into another crystal's structure, with its cell estimated from like compounds, by learned potentials and a fit to DFT's volumes", "space_group": "C2/m", "cell": {"a": 14.821, "b": 4.306, "c": 9.014, "beta": 105.55}, "sites": [["Fr", "4i", 0.1653, 0, 0.2079], ["Sb", "4i", 0.0926, 0, 0.6131], ["Sb", "4i", 0.4341, 0, 0.1886]]}}, "notes_on_the_results": {"notes": ["The formation energy is relative to bcc Fr (a calculated form, as the solid has never been made) and rhombohedral Sb.", "The relaxed crystal is itself among the listed phases, one built by analogy with a form of RbSb₂.", "No moments survive from a start with parallel spins.", "The band gap is indirect, from the zone-boundary point k = (1, 0, 0) to the zone-boundary point k = (0, 0, 0.5). The least direct gap lies at the zone-boundary point k = (1, 0, 0). Here k is in the reciprocal axes of the conventional cell."]}, "run_times": {"relaxation_and_ground_state": ["The learned potential PET-MAD, first guess at the structure, which DFT may not use (6 atoms): 11 s on 4 vCPUs (Intel Xeon).", "r²SCAN+rVV10 single point, 2 runs (6 atoms): 32 s (60 k-points) and 73 s (36 k-points, spin-polarised) on 4 vCPUs (Intel Xeon).", "r²SCAN+rVV10 relaxation, 2 runs (6 atoms): 25 s (144 k-points, 2 steps) and 51 s (80 k-points, 9 steps) on 16 vCPUs (AMD EPYC).", "r²SCAN+rVV10 single point with band energies (6 atoms, 96 k-points, bands at 139 k-points): 23 s on 16 vCPUs (Intel Xeon).", "r²SCAN+rVV10 single point with band energies (6 atoms, 96 k-points, bands at 36 k-points): 30 s on 4 vCPUs (AMD EPYC).", "r²SCAN+rVV10+SOC single point with band energies (6 atoms, 60 k-points, bands at 10 k-points): 36 s on 16 vCPUs (AMD EPYC).", "Together these used 46 vCPU-minutes."]}}